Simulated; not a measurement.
{"property": "ideal tensile strength", "host": "HfN", "host_structure": "rock-salt", "load": "tension along [1 1 0]", "series": ["Ideal strengths of rock-salt HfN", "The ideal strength of rock-salt crystals in tension along [1 1 0]"], "definition": "The crystal is stretched along [1 1 0], which is z, with its atoms and the other five stresses relaxed. The x axis is along [0 0 1]. The ideal strength is the first peak of the true stress against the engineering strain, along a path that keeps the cell's periodicity and the symmetry that the load leaves. It is an upper bound for a crystal with no defects, and real ones usually fail far below it.", "method": "r²SCAN, PBEsol and RPBE each relaxed the crystal and followed its own path, in VASP 6.6.1 (a patched build), in a cell of 2 atoms with 6,859 k-points and Methfessel–Paxton smearing of 0.2 eV. All values are from plane waves to 600 eV and the PAW datasets Hf_sv_GW and N_GW_new. Stresses were corrected for the basis's Pulay stress. An optimiser of ours relaxed whatever the load's symmetry leaves free, until what was left should change the stress by about 1% or 0.02 GPa, though a point, even the peak, can be some 6% high where the crystal is about to give way. The highest point was then nudged, within that symmetry, and relaxed again more tightly. A fall of under 2% or 0.12 GPa isn't counted as a peak. The peak is the highest calculated point, so its strain can be off by half a step, and its stress can be about 2% low. The runs had no spin, and at the highest stress a start from parallel moments found no lower state. r²SCAN's path was tested near its highest stress, and further back if it was unstable there. The test took the phonons by finite displacements (Phonopy), at the 16 wavevectors of a supercell of 32 atoms with 216 k-points, and long waves in every direction from the elastic constants under that stress. It misses instabilities at other wavevectors, and any that has healed by that strain. Wavevectors are in the conventional cell's reciprocal vectors. There is no spin–orbit coupling, zero-point motion or temperature.", "known_errors": "On the cases calculated so far, the main method missed its check against published measurements, most of them taken from abstracts or at second hand: the limit in tension should be at least the strength of the best whiskers, nanowires and sheets, and was 2.4 times that at the median of 31 axes. But it was over 10% below in 5, mostly fcc metals along [1 1 0], whose measurements are themselves doubtful. Over all, the order was right in 84% of the pairs whose measurements differ by over 30%. In a sample of cases, a finer k-mesh with less smearing moved most peaks by under 1%, but several metals' by up to 7%. Where a curve pauses, the mesh can also decide whether that pause counts as the first peak, and so change the value severalfold. Single points in a second code, our DFT code, on the same structures gave most peak stresses within 2%, and all over 1 GPa within 6%. A metal's first slope is less certain than its peak. ", "peak_stress_GPa": {"r2SCAN": 47.9, "PBEsol": 50.5, "RPBE": 41.1}, "agreement": "The methods span 9.4 GPa, or 20% of their mean size.", "strain_at_the_peak_percent": {"r2SCAN": 35.0, "PBEsol": 35.0, "RPBE": 30.0}, "how_the_path_ends": {"r2SCAN, PBEsol and RPBE": "The stress passes through a smooth peak."}, "earlier_instability": "In r²SCAN the path becomes unstable at about 19.9% strain and 44.6 GPa, which is 93% of its highest stress, by a soft phonon at q = (0.5, -0.5, 0). Beyond that the crystal would leave this path. It may fail there, or turn into a less symmetric form that carries more, which wasn't followed.", "peak_stress_over_modulus_under_this_load_r2SCAN": 0.123, "unstrained_crystal": {"space_group": "Fm-3m (225)", "conventional_cell_to_which_the_indices_refer": {"r2SCAN": {"a_ang": 4.523}, "PBEsol": {"a_ang": 4.504}, "RPBE": {"a_ang": 4.573}}, "modulus_under_this_load_from_the_elastic_constants_r2SCAN_GPa": 389, "the_same_from_a_parabola_through_the_path's_first_three_points_r2SCAN_GPa": 393, "structure_r2SCAN": {"cell_ang": [[2.261, -1.599, 1.599], [2.261, 1.599, 1.599], [0.0, 0.0, 3.198]], "atoms_ang": ["Hf 0.000 0.000 0.000", "N 2.261 0.000 3.198"]}}, "path_r2SCAN": {"columns": ["strain_percent", "stress_GPa", "energy_meV_per_atom", "volume_change_percent", "strain_along_x_percent", "strain_along_y_percent", "the_Hf–N_bond_that_stretches_most_ang"], "rows": ["0.0 | 0.0 | 0.0 | 0.0 | 0.0 | 0.0 | 2.261", "1.0 | 3.83 | 1.4 | 0.4 | -0.1 | -0.4 | 2.268", "2.5 | 9.17 | 8.4 | 1.1 | -0.3 | -1.1 | 2.278", "5.0 | 17.2 | 31.7 | 2.2 | -0.6 | -2.0 | 2.296", "7.5 | 24.3 | 68.1 | 3.4 | -1.0 | -2.8 | 2.318", "10.0 | 30.5 | 115.5 | 4.7 | -1.5 | -3.4 | 2.34", "12.5 | 35.6 | 172.0 | 6.0 | -1.9 | -4.0 | 2.365", "15.0 | 39.8 | 236.0 | 7.3 | -2.3 | -4.5 | 2.39", "17.5 | 42.6 | 305.1 | 8.7 | -2.8 | -4.8 | 2.418", "20.0 | 44.8 | 377.8 | 10.0 | -3.4 | -5.1 | 2.446", "22.5 | 46.3 | 453.1 | 11.6 | -3.7 | -5.4 | 2.475", "25.0 | 46.5 | 529.1 | 12.9 | -4.2 | -5.7 | 2.504", "27.5 | 47.0 | 605.2 | 14.4 | -4.6 | -5.9 | 2.533", "30.0 | 47.5 | 681.7 | 16.1 | -5.0 | -6.0 | 2.565", "32.5 | 47.8 | 758.4 | 18.0 | -5.3 | -6.0 | 2.598", "35.0 | 47.9 | 835.3 | 19.9 | -5.6 | -5.9 | 2.632", "37.5 | 47.8 | 912.0 | 22.0 | -6.0 | -5.6 | 2.666", "40.0 | 47.5 | 988.4 | 24.1 | -6.3 | -5.4 | 2.702", "42.5 | 47.0 | 1064.0 | 26.4 | -6.5 | -5.1 | 2.737", "45.0 | 46.0 | 1138.5 | 28.6 | -6.8 | -4.8 | 2.774"]}, "tests_of_stability_r2SCAN": {"columns": ["strain_percent", "lowest_phonon", "stiffness_of_the_softest_long_wave_GPa"], "rows": ["15.0 | 1.77 THz at q = (0.5, -0.5, 0) | 60.0", "20.0 | 0.31i THz at q = (0.5, -0.5, 0) | 12.9", "22.5 | 1.75i THz at q = (0.5, -0.5, 0) | -2.4"]}, "path_PBEsol_strain_percent_and_stress_GPa": "0.0 0.0; 1.0 3.72; 2.5 8.92; 5.0 16.8; 7.5 24.1; 10.0 30.3; 12.5 35.7; 15.0 40.3; 17.5 43.7; 20.0 46.2; 22.5 48.1; 25.0 49.1; 27.5 49.6; 30.0 50.1; 32.5 50.4; 35.0 50.5; 37.5 50.3; 40.0 49.8; 42.5 48.9", "path_RPBE_strain_percent_and_stress_GPa": "0.0 0.0; 1.0 3.33; 2.5 7.96; 5.0 14.9; 7.5 21.1; 10.0 26.4; 12.5 30.9; 15.0 34.6; 17.5 37.0; 20.0 38.9; 22.5 40.4; 25.0 40.7; 27.5 40.9; 30.0 41.1; 32.5 41.1; 35.0 40.8; 37.5 40.5; 40.0 40.0", "at_the_highest_stress_r2SCAN": {"space_group": "Immm (71)", "stresses_xx_yy_zz_yz_xz_xy_GPa_tension_positive": [0.02, 0.0, 47.9, 0.0, 0.0, 0.0], "bonds_in_the_cell_with_their_lengths_unstrained_and_here_ang": ["4 Hf–N: 2.26 to 2.63", "2 Hf–N: 2.26 to 2.13"], "structure": {"cell_ang": [[2.134, -1.505, 2.159], [2.134, 1.505, 2.159], [0.0, 0.0, 4.317]], "atoms_ang": ["Hf 0.000 0.000 0.000", "N 2.134 0.000 4.317"]}}, "run_times": ["r²SCAN relaxation of the crystal, in VASP (2 atoms): 272 s on 16 vCPUs (AMD EPYC).", "r²SCAN relaxations along the path, in VASP, 2 runs (2 atoms): 813 to 1,207 s each on 16 vCPUs (AMD EPYC).", "r²SCAN single point at the peak, and a trial of moments, in VASP (2 atoms): 350 s on 16 vCPUs (AMD EPYC).", "r²SCAN phonons and stiffness of the unstrained crystal, in VASP (32 atoms): 1,156 s on 32 vCPUs (AMD EPYC).", "r²SCAN phonons and stiffness of the strained crystal, in VASP, 3 runs (32 atoms): 3,259 to 4,304 s each on 32 vCPUs (AMD EPYC).", "PBEsol relaxation of the crystal, in VASP (2 atoms): 43 s on 16 vCPUs (AMD EPYC).", "PBEsol relaxations along the path, in VASP (2 atoms): 861 s on 16 vCPUs (AMD EPYC).", "RPBE relaxation of the crystal, in VASP (2 atoms): 23 s on 16 vCPUs (AMD EPYC).", "RPBE relaxations along the path, in VASP (2 atoms): 929 s on 16 vCPUs (AMD EPYC)."]}